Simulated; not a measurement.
{"material": "F-43m AlP(111)A on P6₃/m Si₃N₄(0001)", "family": "junctions of semiconductors and insulators", "design": {"substrate": "Si3N4", "film": "AlP", "fit": 1}, "method": "One abrupt interface between two stoichiometric slabs in vacuum, at 0 K, with the film strained to the substrate. Indices are on the axes of each space group's standard setting. Each crystal was relaxed beforehand in r²SCAN+rVV10 in VASP. The learned potential PET-MAD ranked its faces and endings, and with D3 chose the arrangement, and but for magnetic metals and some other magnets set the film's thinning and inner displacements and each slab's far face, which DFT holds as they are. r²SCAN+rVV10 in our DFT code (PAW, 480 eV, dipole correction) relaxed up to 6 Å on each side of the interface, and the same atoms of each slab alone, for up to three pairs of endings. The values are those of the pair with the highest work of separation less the cost of its two cuts, which is the potential's less what the bare slabs gain in DFT. Band edges are those of the unstrained bulk crystals in HSE06, plus any spin–orbit shift from r²SCAN in VASP, lined up by the atoms' potentials in each slab's middle, and followed to the interface along any field there.", "check_against_measurements": {"summary": "The valence offsets were compared with published measurements on 103 pairs, whatever face was measured, and the conduction offsets on 40, many of them derived from measured gaps. They were 0.91 and 0.93 eV off (root mean square). Half of the valence offsets were within 0.38 eV, but 19 missed by over 1 eV, and the worst by 3.9 eV. Sorted afterwards, those with a face that is said to be made neutral by a partly filled plane, or with a warning of a field, did no better than predicting no change, and those with a gap of over 6 eV were about 1.2 eV off. The work and the dipole are unchecked. About a fifth of the library was added after this comparison: most of its magnets, ordered alloys and semimetals, every crystal of over 24 atoms, and those with Pr, Nd or a noble gas.", "properties": {"valence offset": {"bar": "missed, with a mean error in a change of 0.92 eV, against a bar of 0.35 and 1.76 for predicting no change", "least_change_taken_as_resolved": "0.95 eV"}, "conduction offset": {"bar": "missed, with a mean error in a change of 0.70 eV, against a bar of 0.35 and 1.42 for predicting no change", "least_change_taken_as_resolved": "0.95 eV"}}}, "known_limit": "Our DFT code often warns that a k-mesh, which is shifted off Γ, lacks the crystal's symmetry. For 107 bulk crystals with that warning, the HSE06 gaps were within 0.1 eV of VASP's. Its effect on the slabs is untested.", "warnings": ["Nothing tests how far the two crystals would react in time, or whether this interface could be grown. Other faces, endings or oxygen contents can give very different values."], "caution": "Some of these results are doubtful; see the notes after them.", "substrate": {"formula": "Si3N4", "space_group": "P6_3/m", "lattice_lengths_A": [7.597, 7.597, 2.903], "face": "(0001)", "cells_in_the_ending": 1, "outer_planes_before_relaxing": "Si₃N₄, Si₃N₄ at 1.5 Å, Si₃N₄ at 2.9 Å", "on_the_relaxed_bare_face": "each element's outermost atom lies at a depth of 0.0 Å for N and 0.5 Å for Si", "hse06_gap_eV": 5.79, "r2scan_rvv10_gap_without_spin_orbit_coupling_eV": 4.97, "spin_orbit_coupling_included": false, "bare_ionisation_energy_eV": 6.82, "bare_electron_affinity_eV": 1.03}, "film": {"formula": "AlP", "space_group": "F-43m", "lattice_lengths_A": [5.464, 5.464, 5.464], "face": "(111)A", "cells_in_the_ending": 4, "outer_planes_before_relaxing": "Al₃, P₄ at 0.8 Å", "on_the_relaxed_bare_face": "each element's outermost atom lies at a depth of 0.0 Å for Al and 0.1 Å for P", "note": "The lattice lengths are the unstrained crystal's, and the bare levels the strained film's.", "hse06_gap_eV": 2.27, "r2scan_rvv10_gap_without_spin_orbit_coupling_eV": 1.86, "spin_orbit_coupling_included": false, "bare_ionisation_energy_eV": 5.24, "bare_electron_affinity_eV": 2.97}, "fit": "4 cells of AlP(111)A on 1 of Si₃N₄(0001), with [1-10] along [11-20], in 50.0 Å² and 147 atoms; the film is strained by −1.7% and −1.7% in the plane and +0.9% along its normal", "values": {"valence_offset_eV": 0.13, "conduction_offset_eV": -3.39, "work_of_separation_J_per_m2": 2.93, "shortest_distance_across_A": 1.83, "interface_dipole_eV": -1.44, "alignment": "between types I and II, as the two valence edges are nearly level"}, "standard_errors": {}, "definitions": {"valence_offset_eV": "The film's valence edge less the substrate's.", "conduction_offset_eV": "The film's conduction edge less the substrate's.", "work_of_separation_J_per_m2": "The energy to part the interface into two relaxed slabs, with the film still strained.", "shortest_distance_across_A": "The shortest distance between an atom of the substrate and one of the film.", "interface_dipole_eV": "How far joining raises the film's levels against the substrate's, from where a common vacuum level puts them."}, "search": ["the learned potential PET-MAD, with D3's dispersion, relaxed 32 placings of 2 pairs of endings, and has a work of separation of 2.90 J/m² for this one", "Si₃N₄ ends, before relaxing and in one cell of its face, in Si₃N₄, Si₃N₄ at 1.5 Å, Si₃N₄ at 2.9 Å", "AlP(111)A is made neutral by a partly filled outer plane, and ends, before relaxing and in 4 cells of its face, in Al₃, P₄ at 0.8 Å"], "other_endings": ["in the same DFT with AlP ending in P, Al₄ at 2.4 Å, which ranks 1.19 J/m² behind: valence offset +1.27 eV, conduction offset −2.26 eV, dipole +0.92 eV and work of separation 1.93 J/m², with a bare ionisation energy of 6.47 eV for AlP and P–N nearest across (its joined cell's furthest atom, of P, moved 1.16 Å; less sure, for states deep in a bare slab's gap and a rearranged bare slab)"], "bonding": "shortest distance across 1.83 Å (Al–N, the film's atom first); contacts within 1.17 times their covalent radii and 0.7 Å of both atoms' shortest: Al–N 6.0 per nm² at 1.83 Å, P–Si 6.0 per nm² at 2.32 Å", "structure": {"cell_A": [[7.597, 0.0, 0.0], [-3.799, 6.579, 0.0], [0.0, 0.0, 53.76]], "symbols": "Si Si Si N N N N Si Si Si N N N N Si Si Si N N N N Si Si Si N N N N Si Si Si N N N N Si Si Si N N N N Si Si Si N N N N Si Si Si N N N N Si Si Si N N N N Si Si Si N N N N Si Si Si N N N N Si Si Si N N N N Si Si Si N N N N Al P P P P Al Al Al Al P P P P Al Al Al Al P P P P Al Al Al Al P P P P Al Al Al Al P P P P Al Al Al Al P P P P Al Al Al Al P P P P Al Al Al", "substrate_atoms": 91, "positions_from_the_learned_potential_A": [[0.04, 2.71, 7.42], [-1.48, 5.19, 7.42], [1.43, 5.27, 7.42], [-0.0, 4.39, 6.95], [1.41, 1.93, 7.15], [4.76, 4.4, 7.15], [5.22, 0.26, 7.15], [3.98, 3.91, 8.55], [5.19, 1.18, 8.55], [2.23, 1.5, 8.55], [3.8, 2.19, 8.61], [2.34, 4.55, 8.65], [-1.04, 2.27, 8.65], [-1.32, 6.34, 8.65], [-0.19, 2.65, 10.12], [-1.41, 5.41, 10.13], [1.59, 5.1, 10.13], [-0.0, 4.39, 10.07], [1.38, 1.91, 10.07], [4.76, 4.43, 10.07], [5.25, 0.24, 10.07], [4.01, 3.91, 11.54], [5.18, 1.16, 11.54], [2.21, 1.52, 11.54], [3.8, 2.19, 11.54], [2.42, 4.6, 11.55], [-1.02, 2.19, 11.55], [-1.39, 6.37, 11.55], [-0.22, 2.67, 12.99], [-1.38, 5.43, 12.99], [1.59, 5.06, 12.99], [-0.0, 4.39, 12.99], [1.37, 1.97, 12.99], [4.82, 4.41, 12.99], [5.2, 0.2, 12.99], [4.01, 3.91, 14.44], [5.18, 1.15, 14.44], [2.21, 1.52, 14.44], [3.8, 2.19, 14.44], [2.43, 4.61, 14.44], [-1.02, 2.17, 14.44], [-1.41, 6.38, 14.44], [-0.22, 2.67, 15.89], [-1.38, 5.43, 15.89], [1.59, 5.06, 15.89], [-0.0, 4.39, 15.89], [1.37, 1.97, 15.89], [4.82, 4.41, 15.89], [5.2, 0.2, 15.89], [4.01, 3.91, 17.35], [5.18, 1.15, 17.35], [2.21, 1.52, 17.35], [3.8, 2.19, 17.35], [2.43, 4.61, 17.35], [-1.02, 2.17, 17.35], [-1.41, 6.38, 17.35], [-0.22, 2.67, 18.8], [-1.38, 5.43, 18.8], [1.59, 5.06, 18.8], [-0.0, 4.39, 18.8], [1.37, 1.97, 18.8], [4.82, 4.41, 18.8], [5.2, 0.2, 18.8], [4.01, 3.91, 20.24], [5.18, 1.16, 20.24], [2.21, 1.52, 20.24], [3.8, 2.19, 20.24], [2.42, 4.61, 20.25], [-1.02, 2.18, 20.25], [-1.4, 6.37, 20.25], [-0.19, 2.67, 21.7], [-1.39, 5.41, 21.69], [1.59, 5.07, 21.7], [0.0, 4.38, 21.67], [1.38, 1.95, 21.69], [4.8, 4.41, 21.69], [5.22, 0.22, 21.69], [3.98, 3.9, 23.14], [5.19, 1.18, 23.14], [2.23, 1.49, 23.14], [3.8, 2.19, 23.16], [2.4, 4.6, 23.16], [-1.01, 2.2, 23.16], [-1.38, 6.36, 23.16], [-0.11, 2.69, 24.57], [-1.4, 5.33, 24.57], [1.52, 5.13, 24.57], [0.0, 4.39, 24.49], [1.39, 1.94, 24.53], [4.78, 4.4, 24.53], [5.22, 0.23, 24.53], [3.79, 0.02, 46.81], [3.8, 2.11, 45.89], [-0.01, 2.2, 46.07], [1.81, 5.54, 45.89], [-1.82, 5.54, 45.89], [-0.01, 4.23, 44.99], [3.79, 4.4, 45.33], [1.75, 1.19, 44.99], [5.84, 1.19, 44.99], [5.7, 1.1, 42.65], [1.89, 1.1, 42.65], [3.8, 4.39, 42.86], [0.0, 4.39, 42.65], [1.9, 3.29, 41.9], [-1.9, 3.29, 41.9], [3.8, 0.0, 41.9], [0.0, 0.0, 41.9], [0.0, 0.0, 39.53], [3.8, 0.0, 39.53], [-1.9, 3.29, 39.53], [1.9, 3.29, 39.53], [3.8, 2.2, 38.71], [0.0, 2.2, 38.71], [1.9, 5.49, 38.71], [-1.9, 5.49, 38.71], [-1.9, 5.49, 36.35], [1.9, 5.49, 36.35], [0.0, 2.2, 36.35], [3.8, 2.2, 36.35], [5.7, 1.1, 35.53], [1.9, 1.1, 35.53], [3.8, 4.39, 35.53], [0.0, 4.39, 35.53], [0.0, 4.39, 33.16], [3.8, 4.39, 33.16], [1.9, 1.1, 33.16], [5.7, 1.1, 33.16], [0.0, 0.0, 32.35], [3.8, 0.0, 32.35], [-1.9, 3.29, 32.35], [1.9, 3.29, 32.35], [1.84, 3.21, 30.0], [-1.94, 3.39, 30.0], [0.11, 6.57, 30.0], [0.0, 0.01, 29.91], [-1.8, 5.58, 29.15], [1.94, 5.36, 29.15], [-0.12, 2.24, 29.15], [3.8, 2.2, 29.25], [3.81, 2.19, 26.97], [-0.44, 2.26, 26.79], [2.07, 5.06, 26.8], [-1.62, 5.84, 26.79], [4.24, 4.37, 26.28], [1.7, 1.48, 26.28], [5.48, 0.72, 26.28]], "relaxed_positions_A": [[0.04, 2.71, 7.42], [-1.48, 5.19, 7.42], [1.43, 5.27, 7.42], [-0.0, 4.39, 6.95], [1.41, 1.93, 7.15], [4.76, 4.4, 7.15], [5.22, 0.26, 7.15], [3.98, 3.91, 8.55], [5.19, 1.18, 8.55], [2.23, 1.5, 8.55], [3.8, 2.19, 8.61], [2.34, 4.55, 8.65], [-1.04, 2.27, 8.65], [-1.32, 6.34, 8.65], [-0.19, 2.65, 10.12], [-1.41, 5.41, 10.13], [1.59, 5.1, 10.13], [-0.0, 4.39, 10.07], [1.38, 1.91, 10.07], [4.76, 4.43, 10.07], [5.25, 0.24, 10.07], [4.01, 3.91, 11.54], [5.18, 1.16, 11.54], [2.21, 1.52, 11.54], [3.8, 2.19, 11.54], [2.42, 4.6, 11.55], [-1.02, 2.19, 11.55], [-1.39, 6.37, 11.55], [-0.22, 2.67, 12.99], [-1.38, 5.43, 12.99], [1.59, 5.06, 12.99], [0.0, 4.39, 12.99], [1.37, 1.97, 12.99], [4.82, 4.41, 12.99], [5.2, 0.2, 12.99], [4.01, 3.91, 14.44], [5.18, 1.15, 14.44], [2.21, 1.52, 14.44], [3.8, 2.19, 14.44], [2.43, 4.61, 14.44], [-1.02, 2.17, 14.44], [-1.41, 6.38, 14.44], [-0.22, 2.67, 15.89], [-1.38, 5.43, 15.89], [1.59, 5.06, 15.89], [0.0, 4.39, 15.89], [1.37, 1.97, 15.89], [4.82, 4.41, 15.89], [5.2, 0.2, 15.89], [4.01, 3.91, 17.35], [5.18, 1.15, 17.35], [2.21, 1.52, 17.35], [3.8, 2.19, 17.35], [2.43, 4.61, 17.35], [-1.02, 2.17, 17.35], [-1.41, 6.38, 17.35], [-0.22, 2.67, 18.8], [-1.38, 5.43, 18.8], [1.59, 5.06, 18.8], [0.0, 4.39, 18.8], [1.37, 1.97, 18.8], [4.82, 4.41, 18.8], [5.2, 0.2, 18.8], [4.01, 3.91, 20.25], [5.18, 1.15, 20.25], [2.21, 1.52, 20.25], [3.8, 2.19, 20.25], [2.42, 4.61, 20.25], [-1.02, 2.18, 20.25], [-1.41, 6.37, 20.25], [-0.2, 2.67, 21.7], [-1.39, 5.42, 21.7], [1.58, 5.07, 21.7], [0.0, 4.39, 21.68], [1.38, 1.95, 21.7], [4.8, 4.41, 21.7], [5.22, 0.22, 21.7], [3.98, 3.9, 23.15], [5.19, 1.18, 23.15], [2.23, 1.49, 23.15], [3.8, 2.19, 23.17], [2.4, 4.6, 23.17], [-1.01, 2.2, 23.17], [-1.38, 6.36, 23.17], [-0.11, 2.69, 24.58], [-1.41, 5.33, 24.58], [1.52, 5.13, 24.58], [0.0, 4.39, 24.51], [1.39, 1.94, 24.55], [4.78, 4.4, 24.55], [5.22, 0.24, 24.55], [3.79, 0.01, 46.87], [3.8, 2.11, 45.95], [-0.01, 2.2, 46.13], [1.81, 5.54, 45.96], [-1.82, 5.54, 45.95], [-0.01, 4.23, 45.05], [3.79, 4.4, 45.39], [1.75, 1.19, 45.05], [5.84, 1.19, 45.05], [5.7, 1.1, 42.72], [1.9, 1.1, 42.72], [3.8, 4.39, 42.93], [0.0, 4.38, 42.72], [1.9, 3.29, 41.96], [-1.9, 3.29, 41.96], [3.8, 0.0, 41.96], [0.0, 0.0, 41.96], [0.0, 0.0, 39.59], [3.8, 0.0, 39.59], [-1.9, 3.29, 39.59], [1.9, 3.29, 39.59], [3.8, 2.2, 38.78], [0.0, 2.2, 38.78], [1.9, 5.49, 38.78], [-1.9, 5.49, 38.78], [-1.9, 5.49, 36.41], [1.9, 5.49, 36.41], [0.0, 2.2, 36.41], [3.8, 2.2, 36.41], [5.7, 1.1, 35.59], [1.9, 1.1, 35.59], [3.8, 4.39, 35.59], [0.0, 4.39, 35.59], [0.0, 4.39, 33.23], [3.8, 4.39, 33.23], [1.9, 1.1, 33.23], [5.7, 1.1, 33.23], [0.0, 0.0, 32.41], [3.8, 0.0, 32.41], [-1.9, 3.29, 32.41], [1.9, 3.29, 32.41], [1.84, 3.21, 30.06], [-1.94, 3.39, 30.06], [0.11, 6.57, 30.06], [0.0, 0.0, 29.97], [-1.8, 5.58, 29.19], [1.93, 5.35, 29.19], [-0.13, 2.23, 29.19], [3.8, 2.2, 29.31], [3.8, 2.19, 27.01], [-0.46, 2.25, 26.83], [2.07, 5.06, 26.83], [-1.62, 5.85, 26.83], [4.24, 4.38, 26.3], [1.69, 1.48, 26.3], [5.47, 0.72, 26.3]], "largest_force_eV_per_A": 0.044}, "notes_on_the_results": {"warnings": ["AlP's bare levels, and so the dipole, are those of its partly filled plane, and may be far from a real surface's. So may the line-up, where the crystals hardly bond."]}, "run_times": ["structure search with the learned potential PET-MAD and D3 (147 atoms): 503 s on 16 vCPUs (AMD EPYC).", "r²SCAN+rVV10 potentials and edges of a bulk crystal in our DFT code, 2 runs (2 to 14 atoms): 7 to 12 s each on 16 vCPUs (AMD EPYC).", "HSE06 band edges of a bulk crystal in our DFT code, 2 runs (2 to 14 atoms): 4 to 12 s each on 16 vCPUs (AMD EPYC).", "r²SCAN+rVV10 relaxation of a slab in our DFT code, 5 runs (56 to 147 atoms): 42 to 543 s each on 16 vCPUs (AMD EPYC).", "r²SCAN+rVV10 single point of a slab in our DFT code, 5 runs (56 to 147 atoms): 18 to 94 s each on 16 vCPUs (AMD EPYC)."]}